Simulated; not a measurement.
{"material": "Pbcn Rh₂O₃(010) on C2/m Ca₃V₂O₈(100)", "family": "junctions of semiconductors and insulators", "design": {"substrate": "Ca3V2O8", "film": "Rh2O3", "fit": 1}, "method": "One abrupt interface between two stoichiometric slabs in vacuum, at 0 K, with the film strained to the substrate. Indices are on the axes of each space group's standard setting. Each crystal was relaxed beforehand in r²SCAN+rVV10 in VASP. The learned potential PET-MAD ranked its faces and endings, and with D3 chose the arrangement, and but for magnetic metals and some other magnets set the film's thinning and inner displacements and each slab's far face, which DFT holds as they are. r²SCAN+rVV10 in our DFT code (PAW, 480 eV, dipole correction) relaxed up to 6 Å on each side of the interface, and the same atoms of each slab alone, for up to three pairs of endings. The values are those of the pair with the highest work of separation less the cost of its two cuts, which is the potential's less what the bare slabs gain in DFT. Band edges are those of the unstrained bulk crystals in HSE06, plus any spin–orbit shift from r²SCAN in VASP, lined up by the atoms' potentials in each slab's middle, and followed to the interface along any field there.", "check_against_measurements": {"summary": "The valence offsets were compared with published measurements on 103 pairs, whatever face was measured, and the conduction offsets on 40, many of them derived from measured gaps. They were 0.91 and 0.93 eV off (root mean square). Half of the valence offsets were within 0.38 eV, but 19 missed by over 1 eV, and the worst by 3.9 eV. Sorted afterwards, those with a face that is said to be made neutral by a partly filled plane, or with a warning of a field, did no better than predicting no change, and those with a gap of over 6 eV were about 1.2 eV off. The work and the dipole are unchecked. About a fifth of the library was added after this comparison: most of its magnets, ordered alloys and semimetals, every crystal of over 24 atoms, and those with Pr, Nd or a noble gas.", "properties": {"valence offset": {"bar": "missed, with a mean error in a change of 0.92 eV, against a bar of 0.35 and 1.76 for predicting no change", "least_change_taken_as_resolved": "0.95 eV"}, "conduction offset": {"bar": "missed, with a mean error in a change of 0.70 eV, against a bar of 0.35 and 1.42 for predicting no change", "least_change_taken_as_resolved": "0.95 eV"}}}, "known_limit": "Our DFT code often warns that a k-mesh, which is shifted off Γ, lacks the crystal's symmetry. For 107 bulk crystals with that warning, the HSE06 gaps were within 0.1 eV of VASP's. Its effect on the slabs is untested.", "warnings": ["Nothing tests how far the two crystals would react in time, or whether this interface could be grown. Other faces, endings or oxygen contents can give very different values."], "caution": "Some of these results are doubtful; see the notes after them.", "substrate": {"formula": "Ca3V2O8", "space_group": "C2/m", "lattice_lengths_A": [9.512, 5.483, 7.035], "face": "(100)", "cells_in_the_ending": 1, "outer_planes_before_relaxing": "O, CaO at 0.4 Å, V at 1.2 Å, CaO₂ at 1.9 Å (the cut goes through a plane of O₂, and leaves it partly filled, with O)", "on_the_relaxed_bare_face": "each element's outermost atom lies at a depth of 0.0 Å for O, 0.7 Å for Ca and 1.2 Å for V", "hse06_gap_eV": 5.0, "r2scan_rvv10_gap_without_spin_orbit_coupling_eV": 3.83, "spin_orbit_coupling_included": false, "bare_ionisation_energy_eV": 7.63, "bare_electron_affinity_eV": 2.63}, "film": {"formula": "Rh2O3", "space_group": "Pbcn", "lattice_lengths_A": [7.244, 5.177, 5.38], "face": "(010)", "cells_in_the_ending": 1, "outer_planes_before_relaxing": "O₃, Rh₄ at 1.0 Å, O₃ at 1.9 Å, O₃ at 2.8 Å", "on_the_relaxed_bare_face": "each element's outermost atom lies at a depth of 0.0 Å for O and 0.9 Å for Rh", "note": "The lattice lengths are the unstrained crystal's, and the bare levels the strained film's.", "hse06_gap_eV": 2.56, "r2scan_rvv10_gap_without_spin_orbit_coupling_eV": 0.99, "spin_orbit_coupling_included": true, "bare_ionisation_energy_eV": 7.13, "bare_electron_affinity_eV": 4.57}, "fit": "1 cell of Rh₂O₃(010) on 1 of Ca₃V₂O₈(100), with [001] along [010], in 38.6 Å² and 155 atoms; the film is strained by +1.9% and −2.9% in the plane and +0.2% along its normal", "values": {"valence_offset_eV": 1.29, "conduction_offset_eV": -1.15, "work_of_separation_J_per_m2": 2.15, "shortest_distance_across_A": 2.05, "interface_dipole_eV": 0.78, "alignment": "straddling (type I), with the lower conduction edge in Rh₂O₃ and the higher valence edge in Rh₂O₃"}, "standard_errors": {}, "definitions": {"valence_offset_eV": "The film's valence edge less the substrate's.", "conduction_offset_eV": "The film's conduction edge less the substrate's.", "work_of_separation_J_per_m2": "The energy to part the interface into two relaxed slabs, with the film still strained.", "shortest_distance_across_A": "The shortest distance between an atom of the substrate and one of the film.", "interface_dipole_eV": "How far joining raises the film's levels against the substrate's, from where a common vacuum level puts them."}, "search": ["the learned potential PET-MAD, with D3's dispersion, relaxed 32 placings, and has a work of separation of 2.04 J/m² for this one", "Ca₃V₂O₈ ends, before relaxing and in one cell of its face, in O, CaO at 0.4 Å, V at 1.2 Å, CaO₂ at 1.9 Å (the cut goes through a plane of O₂, and leaves it partly filled, with O)", "Rh₂O₃ ends, before relaxing and in one cell of its face, in O₃, Rh₄ at 1.0 Å, O₃ at 1.9 Å, O₃ at 2.8 Å"], "other_endings": [], "bonding": "shortest distance across 2.05 Å (Rh–O, the film's atom first); contacts within 1.17 times their covalent radii and 0.7 Å of both atoms' shortest: Rh–O 5.2 per nm² at 2.05 Å, O–Ca 10.4 per nm² at 2.27–2.64 Å", "structure": {"cell_A": [[5.483, 0.0, 0.0], [0.0, 7.035, 0.0], [0.0, 0.0, 57.6]], "symbols": "O Ca O V O O Ca O O V O Ca O O Ca O V O O Ca O O V O Ca O O Ca O V O O Ca O O V O Ca O O Ca O V O O Ca O O V O Ca O O Ca O V O O Ca O O V O Ca O O O O Rh Rh Rh Rh O O O O O O Rh Rh Rh Rh O O O O O O Rh Rh Rh Rh O O O O O O Rh Rh Rh Rh O O O O O O Rh Rh Rh Rh O O O O O O Rh Rh Rh Rh O O O O O O Rh Rh Rh Rh O O O O O O Rh Rh Rh Rh O O O O O O Rh Rh Rh Rh O O O", "substrate_atoms": 65, "positions_from_the_learned_potential_A": [[2.1, 4.15, 6.56], [0.08, 4.88, 7.28], [2.01, 1.53, 7.31], [2.57, 3.04, 7.73], [4.17, 6.47, 8.35], [1.27, 6.13, 8.77], [0.23, 1.31, 8.81], [1.57, 3.38, 9.13], [4.31, 3.15, 8.11], [2.83, 6.45, 9.42], [2.69, 0.86, 10.29], [0.07, 4.71, 10.46], [3.13, 5.22, 10.58], [5.31, 2.42, 10.89], [2.81, 2.93, 11.22], [0.07, 6.73, 11.4], [5.48, 1.21, 12.1], [1.4, 4.29, 12.77], [4.08, 4.29, 12.77], [2.74, 6.35, 12.92], [4.08, 1.37, 13.07], [1.4, 1.37, 13.07], [0.0, 4.45, 13.74], [0.0, 5.96, 14.48], [2.74, 2.64, 14.58], [5.48, 3.22, 14.93], [2.74, 0.33, 15.16], [0.0, 0.9, 15.52], [2.74, 4.61, 15.61], [2.74, 6.13, 16.36], [4.14, 2.17, 17.03], [1.34, 2.17, 17.03], [0.0, 4.23, 17.18], [1.34, 6.29, 17.33], [4.14, 6.29, 17.33], [2.74, 2.33, 18.0], [2.74, 3.85, 18.74], [5.48, 0.52, 18.84], [2.74, 1.1, 19.19], [0.0, 5.25, 19.42], [2.74, 5.82, 19.78], [0.0, 2.5, 19.87], [5.48, 4.02, 20.62], [1.4, 0.06, 21.29], [4.08, 0.06, 21.29], [2.74, 2.12, 21.44], [4.08, 4.17, 21.59], [1.4, 4.17, 21.59], [5.48, 0.32, 22.24], [5.37, 1.91, 22.74], [2.94, 5.73, 23.09], [5.33, 6.2, 23.52], [2.69, 3.52, 24.01], [0.21, 3.9, 23.68], [2.5, 0.84, 23.65], [2.38, 2.04, 24.82], [3.48, 5.69, 25.68], [0.82, 5.0, 25.81], [5.15, 0.19, 26.28], [0.77, 2.14, 25.44], [3.49, 1.75, 26.07], [2.2, 5.39, 26.73], [1.7, 6.79, 27.63], [4.8, 3.48, 26.77], [2.78, 4.09, 27.76], [2.31, 5.45, 51.04], [2.97, 2.97, 50.81], [1.66, 0.88, 50.81], [1.11, 2.65, 50.09], [3.52, 1.2, 50.09], [3.75, 4.67, 50.14], [0.87, 6.21, 50.14], [0.3, 4.38, 49.41], [4.33, 6.5, 49.41], [5.06, 1.92, 49.04], [2.32, 1.93, 48.53], [1.56, 6.49, 48.26], [3.07, 4.39, 48.26], [3.54, 6.2, 47.54], [1.09, 4.68, 47.54], [0.78, 1.17, 47.5], [3.85, 2.68, 47.51], [4.33, 0.87, 46.75], [0.3, 2.98, 46.74], [5.06, 5.44, 46.48], [2.31, 5.44, 45.95], [3.04, 2.98, 45.68], [1.6, 0.86, 45.67], [1.11, 2.67, 44.91], [3.53, 1.18, 44.91], [3.85, 4.69, 44.91], [0.79, 6.19, 44.91], [0.29, 4.38, 44.15], [4.33, 6.5, 44.14], [5.06, 1.92, 43.88], [2.32, 1.93, 43.35], [1.6, 6.5, 43.08], [3.04, 4.38, 43.08], [3.53, 6.19, 42.31], [1.1, 4.7, 42.32], [0.79, 1.18, 42.31], [3.85, 2.67, 42.32], [4.34, 0.86, 41.55], [0.3, 2.99, 41.55], [5.06, 5.44, 41.28], [2.31, 5.44, 40.75], [3.04, 2.98, 40.49], [1.6, 0.86, 40.48], [1.11, 2.67, 39.72], [3.53, 1.18, 39.72], [3.85, 4.69, 39.72], [0.79, 6.19, 39.72], [0.29, 4.38, 38.96], [4.33, 6.5, 38.96], [5.06, 1.92, 38.69], [2.32, 1.93, 38.16], [1.6, 6.5, 37.89], [3.04, 4.38, 37.89], [3.53, 6.19, 37.13], [1.1, 4.7, 37.13], [0.79, 1.18, 37.13], [3.85, 2.67, 37.13], [4.34, 0.86, 36.36], [0.3, 2.99, 36.36], [5.06, 5.44, 36.09], [2.31, 5.44, 35.56], [3.04, 2.98, 35.3], [1.6, 0.86, 35.3], [1.11, 2.67, 34.53], [3.53, 1.18, 34.53], [3.85, 4.69, 34.53], [0.79, 6.19, 34.53], [0.29, 4.38, 33.77], [4.33, 6.5, 33.77], [5.06, 1.92, 33.5], [2.32, 1.92, 32.97], [1.59, 6.5, 32.7], [3.04, 4.39, 32.69], [3.51, 6.2, 31.93], [1.1, 4.69, 31.93], [0.79, 1.16, 31.92], [3.85, 2.68, 31.93], [4.3, 0.88, 31.16], [0.32, 2.97, 31.18], [5.05, 5.46, 30.89], [2.29, 5.46, 30.39], [3.06, 2.99, 30.1], [1.6, 0.87, 30.07], [1.09, 2.68, 29.36], [3.59, 1.17, 29.31], [3.84, 4.71, 29.38], [0.76, 6.2, 29.34], [0.23, 4.38, 28.64], [4.37, 6.5, 28.55], [5.12, 1.88, 28.36]], "relaxed_positions_A": [[2.1, 4.15, 6.56], [0.08, 4.88, 7.28], [2.01, 1.53, 7.31], [2.57, 3.04, 7.73], [4.17, 6.47, 8.35], [1.27, 6.13, 8.77], [0.23, 1.31, 8.81], [1.57, 3.38, 9.13], [4.31, 3.15, 8.11], [2.83, 6.45, 9.42], [2.69, 0.86, 10.29], [0.07, 4.71, 10.46], [3.13, 5.22, 10.58], [5.31, 2.42, 10.89], [2.81, 2.93, 11.22], [0.07, 6.73, 11.4], [5.48, 1.21, 12.1], [1.4, 4.29, 12.77], [4.08, 4.29, 12.77], [2.74, 6.35, 12.92], [4.08, 1.37, 13.07], [1.4, 1.37, 13.07], [0.0, 4.45, 13.74], [0.0, 5.96, 14.48], [2.74, 2.64, 14.58], [5.48, 3.22, 14.93], [2.74, 0.33, 15.16], [0.0, 0.9, 15.52], [2.74, 4.61, 15.61], [2.74, 6.13, 16.36], [4.14, 2.17, 17.03], [1.34, 2.17, 17.03], [0.0, 4.23, 17.18], [1.34, 6.29, 17.33], [4.14, 6.29, 17.33], [2.74, 2.33, 18.0], [2.74, 3.85, 18.74], [5.48, 0.52, 18.84], [2.74, 1.1, 19.19], [0.0, 5.25, 19.42], [2.74, 5.82, 19.78], [0.0, 2.5, 19.87], [5.48, 4.02, 20.62], [1.4, 0.06, 21.29], [4.08, 0.06, 21.29], [2.74, 2.12, 21.44], [4.08, 4.17, 21.59], [1.4, 4.17, 21.59], [5.48, 0.32, 22.24], [5.36, 1.92, 22.74], [2.95, 5.74, 23.12], [5.32, 6.19, 23.51], [2.7, 3.53, 24.02], [0.21, 3.9, 23.7], [2.48, 0.85, 23.63], [2.38, 2.04, 24.82], [3.46, 5.7, 25.68], [0.8, 5.01, 25.81], [5.15, 0.18, 26.32], [0.76, 2.15, 25.44], [3.49, 1.74, 26.06], [2.19, 5.38, 26.74], [1.71, 6.79, 27.62], [4.79, 3.49, 26.77], [2.76, 4.08, 27.75], [2.32, 5.44, 51.02], [2.97, 2.97, 50.8], [1.66, 0.88, 50.79], [1.11, 2.65, 50.07], [3.52, 1.2, 50.08], [3.76, 4.67, 50.13], [0.87, 6.21, 50.12], [0.3, 4.38, 49.4], [4.33, 6.5, 49.39], [5.06, 1.92, 49.02], [2.32, 1.92, 48.51], [1.56, 6.49, 48.24], [3.08, 4.39, 48.25], [3.54, 6.2, 47.52], [1.09, 4.68, 47.52], [0.78, 1.17, 47.49], [3.85, 2.67, 47.49], [4.33, 0.87, 46.73], [0.3, 2.98, 46.73], [5.06, 5.44, 46.47], [2.32, 5.44, 45.93], [3.04, 2.98, 45.66], [1.6, 0.86, 45.66], [1.11, 2.67, 44.89], [3.53, 1.18, 44.89], [3.85, 4.69, 44.89], [0.79, 6.19, 44.89], [0.29, 4.38, 44.13], [4.34, 6.5, 44.13], [5.06, 1.92, 43.86], [2.32, 1.92, 43.33], [1.6, 6.5, 43.06], [3.04, 4.38, 43.06], [3.53, 6.18, 42.3], [1.1, 4.69, 42.3], [0.79, 1.18, 42.3], [3.85, 2.67, 42.3], [4.34, 0.86, 41.54], [0.3, 2.98, 41.53], [5.06, 5.44, 41.27], [2.31, 5.44, 40.73], [3.04, 2.98, 40.47], [1.6, 0.86, 40.47], [1.11, 2.67, 39.7], [3.53, 1.18, 39.7], [3.85, 4.69, 39.7], [0.79, 6.19, 39.7], [0.29, 4.38, 38.94], [4.34, 6.5, 38.94], [5.06, 1.92, 38.67], [2.32, 1.92, 38.14], [1.6, 6.5, 37.87], [3.04, 4.38, 37.87], [3.53, 6.18, 37.11], [1.1, 4.69, 37.11], [0.79, 1.18, 37.11], [3.85, 2.67, 37.11], [4.34, 0.86, 36.35], [0.3, 2.98, 36.34], [5.06, 5.44, 36.08], [2.31, 5.44, 35.55], [3.04, 2.98, 35.28], [1.6, 0.86, 35.28], [1.11, 2.67, 34.51], [3.53, 1.18, 34.52], [3.85, 4.69, 34.51], [0.79, 6.19, 34.52], [0.29, 4.38, 33.75], [4.34, 6.5, 33.75], [5.06, 1.92, 33.49], [2.32, 1.92, 32.96], [1.59, 6.5, 32.69], [3.04, 4.38, 32.68], [3.52, 6.2, 31.92], [1.11, 4.69, 31.92], [0.8, 1.16, 31.92], [3.84, 2.68, 31.92], [4.3, 0.87, 31.16], [0.33, 2.97, 31.17], [5.06, 5.46, 30.89], [2.3, 5.46, 30.38], [3.06, 2.99, 30.11], [1.61, 0.88, 30.09], [1.08, 2.68, 29.36], [3.6, 1.17, 29.32], [3.84, 4.71, 29.38], [0.76, 6.21, 29.34], [0.23, 4.38, 28.64], [4.38, 6.5, 28.56], [5.12, 1.88, 28.34]], "largest_force_eV_per_A": 0.065}, "notes_on_the_results": {"warnings": ["Ca₃V₂O₈'s bare levels, and so the dipole, are those of its partly filled plane, and may be far from a real surface's. So may the line-up, where the crystals hardly bond.", "Alone, the slab of Rh₂O₃ has states deep in its gap, as a face that isn't fully reconstructed does. Its bare levels, the dipole and the work may therefore be far from a real surface's, and so may the line-up where the crystals hardly bond.", "The joined cell has next to no gap in r²SCAN, so the offsets depend on how the states there are filled."]}, "run_times": ["structure search with the learned potential PET-MAD and D3 (155 atoms): 340 s on 16 vCPUs (Intel Xeon).", "r²SCAN+rVV10 potentials and edges of a bulk crystal in our DFT code, 2 runs (13 to 20 atoms): 6 to 10 s each on 16 vCPUs (AMD EPYC).", "HSE06 band edges of a bulk crystal in our DFT code (13 atoms): 10 s on 16 vCPUs (AMD EPYC).", "HSE06 band edges of a bulk crystal in our DFT code (20 atoms): 6 s on 60 vCPUs (AMD EPYC).", "r²SCAN+rVV10 relaxation of a slab in our DFT code, 3 runs (65 to 155 atoms): 77 to 1,126 s each on 16 vCPUs (Intel Xeon).", "r²SCAN+rVV10 single point of a slab in our DFT code, 3 runs (65 to 155 atoms): 31 to 486 s each on 16 vCPUs (AMD EPYC, Intel Xeon)."]}